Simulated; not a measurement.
{"title": "Electromigration barriers: the Re vacancy in Re2Al", "crystal": {"formula": "Re2Al", "structure": "C11b", "space group": "I4/mmm (139)", "r²SCAN conventional cell's edges in Å, and its angles": [2.984, 2.984, 9.567, 90.0, 90.0, 90.0]}, "method": "Plane-wave PAW DFT in our DFT code, in a periodic cell of 96 sites, at the perfect crystal's lattice at 0 K, with no spin–orbit coupling or zero-point energy. The learned potential PET-MAD proposed the starting structures, and gives none of the values. Structures and vibrations are r²SCAN's, without spin, with 0.25 eV of Gaussian smearing and k-points about 0.21 Å⁻¹ apart. Energies are single points on an interpolated mesh that is three times as fine, extrapolated from 0.15 eV of smearing to none, each with a search for lower electronic and magnetic states at 0.37 Å⁻¹. PBEsol and RPBE take those structures, scaled to their own volumes of the crystal. The smooth cutoff's middle is 420 eV in r²SCAN and 360 eV in the others. Each energy is corrected to zero pressure, by r²SCAN's stress and bulk modulus.", "lab_check": "This method missed its lab check. The main method differed from the measured values of 12 energies of vacancies' formation and migration by 12% on average; 5 elements' activation energies of self-diffusion by 3% on average; 5 elements' diffusion coefficients at high temperatures by a factor of 6.9 on average (all too low); 7 tracers' activation energies in compounds by 27% on average (5 too high); and 4 tracers' diffusion coefficients in compounds by a factor of 110 on average (all too low). Those are in Al, Co, Cu, Mo, MoSi2, Ni2Si, Ni3Al, NiAl, TiAl and W, and we found no firm value for Ru, Rh or Ir. Only the compounds' tracers were outside our limits. Compounds were taken as exactly stoichiometric, though a slight excess of one element can move their energies by more than these misses.", "our_tests": "In r²SCAN, in five or six crystals of high symmetry, cells of over twice the size moved 24 single defects' formation energies by 2% on average (0.13 eV at most), and 10 vacancies' barriers by 2% (0.08 eV). One of those cells' 9 searches for an interstitial missed its lowest form, by 0.2 eV. Denser k-points moved such energies by under 1% on average, and prefactors by up to threefold. A second search, on another potential, repeated 20 of 20 defects' barriers, and VASP's single points differed on 13 by under 1% on average (0.04 eV at most). A search can still miss a lower form or route. ", "about": "As this defect travels it carries 1 Re atom the other way. A migration barrier is the highest saddle of the lowest route found on which the defect advances without end, over the lowest form that has the same atoms, which needn't lie on that route. How much it carries depends on its number too, so the activation energy adds its formation energy, with atoms taken from or given to the bulk. That is an effective energy at 300 °C, with the chemical potentials that the bulk's single defects set at the exact composition. Rates are from classical harmonic transition-state theory, with the forms in equilibrium with each other, and are poor for barriers under about 0.15 eV. All methods use r²SCAN's vibrations of all the free atoms, in which any mode under 1.0 THz counts as that, but for a saddle's unstable one. Diffusion is that of a walk on the listed hops. A hop with no prefactor of its own takes that of r²SCAN's limiting one, and a form with no vibrations of its own takes the entropy of r²SCAN's lowest. The walk's count of parallel paths can be threefold off. The temperatures stand for a working chip, an accelerated test and the hottest step in making its wiring, at zero pressure. The current's force isn't calculated here. Lengths are in Å, volumes in Å³, charges in e and moments in μB. Bader charges are rough, and are left out where the program found their basins unstable.", "search": {"about": "The potential tried hops of near atoms of either element into an empty site, and of two in a chain where one alone fell back. The defect had to stay within about 5 Å across, with at most three further misplaced atoms or empty sites. It sought no saddle over 7 eV. r²SCAN screened the likely hops by single points, and refined the lowest routes by climbing-image elastic bands.", "on the potential": {"forms": 25, "elastic bands": 82}, "in r²SCAN": {"single points": 15, "relaxations": 4, "elastic bands": 4}}, "effective formation energy of its lowest form, eV": {"r²SCAN": 2.65, "PBEsol": 2.74, "RPBE": 2.42, "spread": "0.31 eV, or 12% of their mean size"}, "supercell": [[0.0, -11.9363, 0.0], [-11.9363, 0.0, 0.0], [-5.9681, -5.9681, -9.5668]], "perfect crystal, in r²SCAN": {"Al": {"mean Bader charge": 2.13, "mean Bader volume": 4.7}, "Re": {"mean Bader charge": -1.06, "mean Bader volume": 19.0}}, "forms, with energies over each method's lowest": [{"form": 1, "energy, eV": {"r²SCAN": 0.0, "PBEsol": 0.0, "RPBE": 0.0}, "in r²SCAN": {"parts": [{"part": "Re vacancy", "neighbours": {"Re": "4 at 2.55, 4 at 3.01, 1 at 3.32", "Al": "4 at 2.57, 1 at 3.13"}, "neighbours in the perfect cell": {"Re": "4 at 2.62, 4 at 2.98, 1 at 3.24", "Al": "4 at 2.66, 1 at 3.16"}, "neighbours' mean Bader charges": {"Re": -1.13, "Al": 2.02}}], "structure": {"elements, in order": "Al32Re63", "positions": [[-13.4284, -13.4285, -4.7522], [-10.4515, -13.4285, -4.7867], [-7.4603, -13.4285, -4.7862], [-4.469, -13.4285, -4.7866], [-13.4283, -10.4515, -4.7867], [-10.4677, -10.4677, -4.7678], [-7.4602, -10.4387, -4.7882], [-4.4527, -10.4678, -4.7676], [-13.4283, -7.4602, -4.7862], [-10.4386, -7.4602, -4.7882], [-8.951, -8.951, 0.001], [-7.4602, -7.4602, -4.7793], [-5.9694, -8.951, 0.001], [-4.4818, -7.4602, -4.7881], [-2.9829, -8.9467, 0.0039], [-0.001, -8.9467, 0.004], [-13.4283, -4.4689, -4.7866], [-10.4677, -4.4527, -4.7677], [-8.951, -5.9695, 0.0011], [-7.4603, -4.4818, -4.7882], [-5.9695, -5.9695, 0.0011], [-4.4528, -4.4527, -4.7676], [-2.9829, -5.9738, 0.004], [-0.0011, -5.9738, 0.004], [-8.9467, -2.983, 0.0041], [-5.9738, -2.983, 0.0041], [-2.9331, -2.9332, -0.0521], [-0.0508, -2.9332, -0.0522], [-8.9467, -0.0011, 0.004], [-5.9738, -0.0012, 0.004], [-2.9331, -0.0509, -0.0522], [-0.0508, -0.0508, -0.0522], [-7.4601, -7.4602, -7.8707], [-10.4146, -1.4921, -1.656], [-16.427, -7.4602, -7.966], [-7.4603, -1.4921, -1.6208], [-13.4284, -7.4602, -7.9387], [-4.5058, -1.4921, -1.6559], [-10.4297, -7.4602, -7.9661], [-1.492, -10.4147, -1.6561], [-7.4601, -16.427, -7.9661], [-10.4436, -10.4436, -1.5971], [-16.421, -16.421, -7.9594], [-7.4602, -10.4449, -1.6155], [-13.4284, -16.4121, -7.9496], [-4.4768, -10.4437, -1.597], [-10.4356, -16.4211, -7.9596], [-1.492, -7.4603, -1.6208], [-7.4601, -13.4284, -7.9388], [-10.4448, -7.4602, -1.6155], [-16.4121, -13.4284, -7.9495], [-14.9181, -14.9181, -6.4084], [-2.9583, -2.9584, -3.1096], [-7.4602, -7.4602, -1.6249], [-13.4284, -13.4284, -7.9519], [-11.9386, -14.9181, -6.4085], [-11.9622, -2.9583, -3.1097], [-4.4756, -7.4602, -1.6154], [-10.4445, -13.4284, -7.9497], [-8.9541, -14.9276, -6.4082], [-8.9476, -2.9944, -3.1652], [-5.9663, -14.9276, -6.408], [-5.9729, -2.9944, -3.1652], [-1.492, -4.5059, -1.6559], [-7.4601, -10.4298, -7.966], [-10.4436, -4.4768, -1.5969], [-16.421, -10.4357, -7.9594], [-14.9181, -11.9387, -6.4084], [-2.9583, -11.9623, -3.1097], [-7.4602, -4.4756, -1.6153], [-13.4284, -10.4446, -7.9495], [-11.9386, -11.9387, -6.4085], [-11.9621, -11.9622, -3.1098], [-4.4768, -4.4768, -1.5968], [-10.4356, -10.4357, -7.9595], [-8.9541, -11.9292, -6.4082], [-8.9476, -11.9261, -3.1654], [-5.9663, -11.9292, -6.408], [-5.9729, -11.9261, -3.1653], [-14.9276, -8.9541, -6.408], [-2.9943, -8.9476, -3.1653], [-11.9291, -8.9541, -6.4081], [-11.926, -8.9476, -3.1654], [-8.9648, -8.9649, -6.3912], [-8.9602, -8.9602, -3.1635], [-5.9555, -8.9649, -6.3911], [-5.9603, -8.9602, -3.1634], [-14.9276, -5.9663, -6.408], [-2.9944, -5.9728, -3.1652], [-11.9291, -5.9663, -6.4081], [-11.926, -5.9728, -3.1652], [-8.9648, -5.9555, -6.3912], [-8.9602, -5.9602, -3.1634], [-5.9555, -5.9555, -6.3911], [-5.9603, -5.9602, -3.1633]]}}}, {"form": 2, "energy, eV": {"r²SCAN": 1.01, "PBEsol": 1.03, "RPBE": 0.97}, "in r²SCAN": {"parts": ["Al vacancy", "Al on Re's site"], "the parts' distances from each other, from an antisite's lattice site": [2.66]}}, {"form": 3, "energy, eV": {"r²SCAN": 2.09, "PBEsol": 2.15, "RPBE": 2.01}, "in r²SCAN": {"parts": ["Re vacancy", "Al on Re's site", "Re on Al's site"], "the parts' distances from each other, from an antisite's lattice site": [2.66, 2.66]}}, {"form": 4, "energy, eV": {"r²SCAN": 2.53, "PBEsol": 2.58, "RPBE": 2.42}, "in r²SCAN": {"parts": ["Al vacancy", "Al on Re's site", "Al on Re's site", "Re on Al's site"], "the parts' distances from each other, from an antisite's lattice site": [2.66, 2.66, 2.98, 2.66, 2.66]}}], "hops, with energies likewise": [{"hop": 1, "from form": 2, "to form": 1, "moves": ["Al goes 2.35 Å, from Re's site to Al's site"], "saddle, eV": {"r²SCAN": 1.34, "PBEsol": 1.27, "RPBE": 1.19}}, {"hop": 2, "from form": 1, "to form": 1, "moves": ["Re goes 2.49 Å, from Re's site to Re's site"], "saddle, eV": {"r²SCAN": 2.2, "PBEsol": 2.04, "RPBE": 1.92}}, {"hop": 3, "from form": 3, "to form": 4, "moves": ["Al goes 2.27 Å, from Al's site to Re's site"], "saddle, eV": {"r²SCAN": 2.92, "PBEsol": 2.87, "RPBE": 2.69}}, {"hop": 4, "from form": 2, "to form": 3, "moves": ["Re goes 2.59 Å, from Re's site to Al's site"], "saddle, eV": {"r²SCAN": 3.84, "PBEsol": 3.71, "RPBE": 3.51}, "r²SCAN Vineyard prefactor from form 1, THz": 88.0}], "directions": {"in the basal plane": {"the hops in one period of r²SCAN's route, each in some orientation and sense": [2, 2], "limiting hop": {"r²SCAN": 2, "PBEsol": 2, "RPBE": 2}, "migration barrier, eV": {"r²SCAN": 2.2, "PBEsol": 2.04, "RPBE": 1.92, "spread": "0.28 eV, or 14% of their mean size"}, "activation energy, with its formation, eV": {"r²SCAN": 4.84, "PBEsol": 4.78, "RPBE": 4.34, "spread": "0.50 eV, or 11% of their mean size"}, "r²SCAN migration volume": 3.4, "rates": {"assumed prefactor, THz": 10, "why": "The vibrations had the wrong number of unstable modes, or their run gave no result.", "prefactor with thermal expansion, as used, THz": 37.0, "log10 of the passages over one such saddle each way, per second, over the number of defects in the lowest form": {"400 °C": {"RPBE": -0.8}}}, "limiting saddle, in r²SCAN": {"moving atoms": [{"element": "Re", "off the straight line": 0.0, "neighbours": {"Re": "4 at 2.53, 2 at 3.14", "Al": "2 at 2.62"}, "Bader charge": -0.72, "Bader volume": 20.6, "moment": 0.52}], "structure": {"elements, in order": "Al32Re63", "positions": [[-13.4566, -13.4565, -4.8075], [-10.4483, -13.413, -4.7853], [-7.478, -13.4187, -4.7993], [-4.3874, -13.4803, -4.7432], [-13.413, -10.4483, -4.7854], [-10.4902, -10.4903, -4.7388], [-7.464, -10.4459, -4.7819], [-4.4803, -10.4459, -4.7918], [-13.4187, -7.478, -4.7993], [-10.4458, -7.464, -4.7819], [-8.9488, -8.9488, -0.01], [-7.4635, -7.4636, -4.7735], [-5.9665, -8.9484, -0.0015], [-4.4748, -7.4667, -4.7904], [-2.9937, -8.9344, 0.0159], [-0.0013, -8.9458, 0.0071], [-13.4803, -4.3874, -4.743], [-10.4458, -4.4801, -4.7917], [-8.9484, -5.9666, -0.0015], [-7.4667, -4.4747, -4.7904], [-5.9222, -5.9223, -0.0446], [-4.4117, -4.4116, -4.7355], [-2.9994, -5.9641, 0.002], [0.0042, -5.9667, 0.0084], [-8.9343, -2.9937, 0.0159], [-5.9641, -2.9995, 0.0021], [-2.9557, -2.9555, 0.0237], [-0.0888, -2.9318, -0.0405], [-8.9457, -0.0013, 0.0071], [-5.9667, 0.0043, 0.0085], [-2.9321, -0.0886, -0.0402], [-0.0645, -0.0644, -0.0479], [-7.4577, -7.4577, -7.8081], [-10.3902, -1.5034, -1.6133], [-16.4252, -7.457, -7.9576], [-7.4689, -1.4845, -1.6105], [-13.4236, -7.4584, -7.9313], [-4.5402, -1.4741, -1.6606], [-10.4364, -7.4597, -7.9501], [-1.5034, -10.3903, -1.6133], [-7.457, -16.4253, -7.9576], [-10.4512, -10.4512, -1.5979], [-16.4391, -16.4391, -7.9799], [-7.4562, -10.4515, -1.6221], [-13.4137, -16.4295, -7.9681], [-4.4833, -10.4314, -1.5858], [-10.4379, -16.4221, -7.9508], [-1.4845, -7.4689, -1.6105], [-7.4584, -13.4236, -7.9314], [-10.4514, -7.4563, -1.6221], [-16.4295, -13.4137, -7.9682], [-14.9228, -14.9228, -6.5423], [-2.2395, -2.2392, -2.3928], [-7.451, -7.451, -1.6248], [-13.4075, -13.4075, -7.9809], [-11.9441, -14.9208, -6.4001], [-11.8726, -3.0019, -3.1222], [-4.4785, -7.4552, -1.6261], [-10.4508, -13.4182, -7.9528], [-8.957, -14.9221, -6.4187], [-8.9436, -2.9916, -3.1728], [-5.9552, -14.9235, -6.3925], [-6.0221, -2.9726, -3.1699], [-1.4741, -4.5402, -1.6609], [-7.4597, -10.4364, -7.9502], [-10.4314, -4.4834, -1.5858], [-16.4221, -10.4379, -7.9509], [-14.9208, -11.9441, -6.4001], [-3.0019, -11.8726, -3.1224], [-7.4552, -4.4785, -1.6261], [-13.4182, -10.4508, -7.9528], [-11.9471, -11.9471, -6.3983], [-12.0038, -12.0038, -3.045], [-4.4089, -4.4089, -1.738], [-10.4334, -10.4334, -7.952], [-8.9623, -11.9297, -6.3974], [-8.9572, -11.9339, -3.1573], [-5.9584, -11.9426, -6.3995], [-5.981, -11.9291, -3.1976], [-14.9221, -8.957, -6.4188], [-2.9916, -8.9436, -3.1728], [-11.9297, -8.9624, -6.3974], [-11.9339, -8.9573, -3.1573], [-8.973, -8.9731, -6.3694], [-8.9614, -8.9614, -3.1587], [-5.951, -8.9668, -6.3821], [-5.9609, -8.9562, -3.1614], [-14.9235, -5.9551, -6.3925], [-2.9726, -6.0221, -3.1699], [-11.9426, -5.9584, -6.3994], [-11.929, -5.9811, -3.1975], [-8.9668, -5.951, -6.382], [-8.9562, -5.9609, -3.1614], [-5.9414, -5.9414, -6.3703], [-5.9612, -5.9612, -3.1856]]}}}, "along c": {"the hops in one period of r²SCAN's route, each in some orientation and sense": [4, 3, 3, 4, 1, 2, 1], "limiting hop": {"r²SCAN": 4, "PBEsol": 4, "RPBE": 4}, "migration barrier, eV": {"r²SCAN": 3.84, "PBEsol": 3.71, "RPBE": 3.51, "spread": "0.33 eV, or 9% of their mean size"}, "activation energy, with its formation, eV": {"r²SCAN": 6.48, "PBEsol": 6.45, "RPBE": 5.93, "spread": "0.55 eV, or 9% of their mean size"}, "r²SCAN migration volume": 1.4, "rates": {"r²SCAN unstable mode, i THz": 2.0, "r²SCAN Vineyard prefactor from form 1, in the fixed cell, THz": 88.0, "prefactor with thermal expansion, as used, THz": 150.0, "log10 of the passages over one such saddle each way, per second, over the number of defects in the lowest form": {"100 °C": {"r²SCAN": -37.7, "PBEsol": -35.9, "RPBE": -33.2, "spread": 4.5}, "300 °C": {"r²SCAN": -19.6, "PBEsol": -18.4, "RPBE": -16.7}, "400 °C": {"r²SCAN": -14.6, "PBEsol": -13.6, "RPBE": -12.1, "spread": 2.5}}}, "log10 of the defect's own diffusion coefficient at 300 °C, in cm²/s": {"r²SCAN": -33.9, "PBEsol": -32.8, "RPBE": -31.0}, "limiting saddle, in r²SCAN": {"moving atoms": [{"element": "Re", "off the straight line": 0.05, "neighbours": {"Re": "2 at 2.54, 1 at 2.63, 1 at 2.65, 1 at 3.05, 1 at 3.09", "Al": "1 at 2.59, 1 at 2.60, 1 at 3.03"}, "Bader charge": -0.78, "Bader volume": 20.7}], "structure": {"elements, in order": "Al32Re63", "positions": [[-13.438, -13.4229, -4.7304], [-10.4466, -13.427, -4.7741], [-7.4542, -13.4267, -4.7729], [-4.4966, -13.4202, -4.7811], [-13.3978, -10.4152, -4.802], [-10.4477, -10.4363, -4.7848], [-7.4684, -10.418, -4.7966], [-4.4843, -10.4443, -4.7784], [-13.4147, -7.4564, -4.7782], [-10.4436, -7.4512, -4.8185], [-8.9529, -8.9386, 0.0053], [-7.4597, -7.4523, -4.7867], [-5.9836, -8.9322, 0.0014], [-4.4933, -7.4516, -4.7819], [-2.9908, -8.9319, 0.0029], [0.0018, -8.9374, 0.0025], [-13.4157, -4.4916, -4.7835], [-10.4459, -4.4896, -4.788], [-8.9508, -5.9751, 0.0123], [-7.4836, -4.519, -4.8198], [-5.9837, -5.9922, -0.0036], [-4.4904, -4.4716, -4.7763], [-2.9703, -6.0033, -0.0126], [-0.0012, -5.9726, 0.0082], [-8.9489, -2.987, 0.0053], [-6.0395, -2.9771, 0.0276], [-1.6085, -1.5574, -1.5118], [0.0937, -3.0557, 0.0004], [-8.951, 0.0147, -0.0025], [-5.9224, -0.0563, 0.0615], [-3.0696, 0.0841, 0.0672], [0.0708, 0.0608, -0.004], [-7.3613, -7.4664, -8.0393], [-10.4188, -1.4912, -1.6523], [-16.405, -7.4574, -7.9593], [-7.4526, -1.4815, -1.6092], [-13.4644, -7.444, -7.904], [-4.4924, -1.4946, -1.6683], [-9.555, -8.3736, -8.9451], [-1.4993, -10.4329, -1.6367], [-7.4518, -16.4077, -7.9729], [-10.4329, -10.4237, -1.6021], [-16.4065, -16.3973, -7.936], [-7.4552, -10.4425, -1.5995], [-13.4381, -16.3991, -7.961], [-4.4985, -10.4406, -1.5834], [-10.4759, -16.3655, -7.8952], [-1.4924, -7.463, -1.6273], [-7.4632, -13.4275, -7.9409], [-10.4419, -7.4547, -1.6111], [-16.4108, -13.4258, -7.934], [-14.9172, -14.9176, -6.3907], [-3.005, -3.0101, -3.1751], [-7.4685, -7.455, -1.6193], [-13.4379, -13.4262, -7.9367], [-11.9609, -14.9074, -6.3796], [-11.9453, -2.9834, -3.1293], [-4.4839, -7.4577, -1.6164], [-10.4509, -13.4331, -7.9299], [-8.9417, -14.9212, -6.3967], [-8.9414, -3.0015, -3.1704], [-5.9785, -14.9249, -6.3981], [-5.9814, -3.0043, -3.1592], [-1.5155, -4.4696, -1.612], [-7.4868, -10.4134, -8.0279], [-10.4203, -4.492, -1.6022], [-16.4031, -10.4501, -7.9275], [-14.9171, -11.9353, -6.3807], [-2.9921, -11.9183, -3.16], [-7.4672, -4.4797, -1.5999], [-13.4371, -10.4559, -7.9376], [-11.9532, -11.9514, -6.3766], [-11.941, -11.9345, -3.1297], [-4.4518, -4.4505, -1.5334], [-10.4379, -10.5424, -7.9491], [-8.9433, -11.9324, -6.395], [-8.9434, -11.92, -3.1607], [-5.9861, -11.9196, -6.418], [-5.988, -11.9094, -3.1758], [-14.9243, -8.9551, -6.3898], [-2.9978, -8.9496, -3.1622], [-11.8555, -8.9133, -6.5075], [-11.9201, -8.9419, -3.1683], [-8.9421, -8.9394, -6.433], [-8.956, -8.9462, -3.1574], [-5.9761, -8.9494, -6.4124], [-5.9704, -8.9513, -3.1596], [-14.9295, -5.9531, -6.3929], [-3.0055, -5.9541, -3.144], [-11.9364, -5.9654, -6.4415], [-11.9308, -5.962, -3.1448], [-8.9841, -6.0648, -6.5359], [-8.9559, -5.9692, -3.1821], [-5.9618, -5.9621, -6.4043], [-5.9668, -5.9506, -3.1442]]}}}}, "for reference, copper's vacancy, calculated alike": {"migration barrier, eV": {"r²SCAN": 0.81, "PBEsol": 0.82, "RPBE": 0.69}, "activation energy, with its formation, eV": {"r²SCAN": 1.96, "PBEsol": 2.07, "RPBE": 1.68}}, "doubts": ["Some of these results are doubtful; see the notes after them."], "notes_on_the_results": {"doubts": ["A limiting hop's top has no unstable mode, so it's a flat shoulder or a shallow well, and the saddle lies a little higher."]}, "run_times": ["r²SCAN relaxation of the crystal, and its stresses in each functional, in our DFT code (3 atoms): 130 s on 16 vCPUs (AMD EPYC).", "r²SCAN relaxation in our DFT code (96 atoms): 7 s on one H200.", "r²SCAN single point, with a search for lower electronic states, in our DFT code (96 atoms): 17 s on one H200.", "PBEsol single point, with a search for lower electronic states, in our DFT code (96 atoms): 13 s on one H200.", "RPBE single point, with a search for lower electronic states, in our DFT code (96 atoms): 13 s on one H200.", "r²SCAN vibrations in our DFT code, 2 runs (96 atoms): 12 to 13 s each on one H200.", "search for forms and paths on a learned potential (95 atoms): 427 s on 16 vCPUs (Intel Xeon).", "r²SCAN single points on proposed structures in our DFT code, 3 runs (95 atoms): 237 to 531 s each on 16 vCPUs (AMD EPYC, Intel Xeon).", "r²SCAN relaxation in our DFT code, 4 runs (95 atoms): 65 to 255 s each on 16 vCPUs (AMD EPYC, Intel Xeon).", "r²SCAN climbing-image elastic band in our DFT code, 4 runs (95 atoms): 1,248 to 2,270 s each on 16 vCPUs (Intel Xeon).", "r²SCAN single point, with a search for lower electronic states, in our DFT code (95 atoms): 283 s on 16 vCPUs (AMD EPYC).", "PBEsol single point, with a search for lower electronic states, in our DFT code (95 atoms): 124 s on 16 vCPUs (AMD EPYC).", "RPBE single point, with a search for lower electronic states, in our DFT code (95 atoms): 124 s on 16 vCPUs (AMD EPYC).", "r²SCAN single point, with a search for lower electronic states, in our DFT code, 7 runs (95 atoms): 20 to 27 s each on one H100.", "PBEsol single point, with a search for lower electronic states, in our DFT code, 7 runs (95 atoms): 14 to 25 s each on one H100.", "RPBE single point, with a search for lower electronic states, in our DFT code, 7 runs (95 atoms): 15 to 22 s each on one H100.", "r²SCAN vibrations, for some of the atoms, in our DFT code, 2 runs (95 atoms): 2,793 to 3,223 s each on 16 vCPUs (AMD EPYC).", "r²SCAN vibrations, for some of the atoms, in our DFT code, 8 runs (95 atoms): 147 to 182 s each on one H100."]}